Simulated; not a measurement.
{"series": "Adsorption of EtSH on hydroxylated HfO₂", "what_changes": "its form and face", "about": "These values are gathered from the members' own records, and the series may have further members that aren't given here. A pair of members is compared in the methods that have both. The methods disagree on it if two put it in opposite orders, each by more than any stated margin, and it's otherwise too close to tell if one is within that margin. Signs are counted likewise. A percentage is null where the mean size is within the margin. Agreement between methods doesn't show that they're right.", "quantities": [{"quantity": "adsorption energy, in eV", "methods_and_checks": ["Plane-wave PAW DFT, with one adsorbate in a periodic slab's cell. A learned potential proposed the poses, r²SCAN+rVV10 relaxed the best, and the other functionals took its lowest structure, which they relaxed again on metals and left as it was elsewhere, so another form may be lower in them. Each value is for the lowest structure found in which the adsorbate stays whole, counted from the clean slab and the free adsorbate, and is negative for binding. A member that reacted in every start, or in effect in its lowest structure, is missing. Reactions weren't searched for and no barrier was calculated, so a member with no remark on a lower product may be only metastable too. Members can also differ in their cell, as each one's coverage shows, and unlike surfaces in their slab's thickness and in how fully they're ended."], "members": [{"member": "hydroxylated monoclinic HfO₂(-111), with 2.3 terminal OH and 2.3 bridging OH per nm²", "note": "0.8 per nm²; S bonded to the surface's Hf at 2.81 Å, hydrogen-bonded; its class is unchecked against measurements", "r²SCAN+rVV10": -1.12, "rev-vdW-DF2": -0.97, "RPBE-D3": -0.96, "HSE06-D3": -1.19, "ωB97M-V": -1.1}, {"member": "hydroxylated monoclinic HfO₂(001), with 7.6 bridging OH per nm²", "note": "0.9 per nm²; S bonded to the surface's Hf at 2.87 Å, hydrogen-bonded; its class is unchecked against measurements", "r²SCAN+rVV10": -0.93, "rev-vdW-DF2": -0.78, "RPBE-D3": -0.73, "HSE06-D3": -0.97, "ωB97M-V": -0.93}, {"member": "amorphous HfO₂ with 6.7 OH per nm²", "note": "0.8 per nm²; S bonded to the surface's Hf at 2.97 Å, reaching below the outermost atoms; its class is unchecked against measurements", "r²SCAN+rVV10": -0.96, "rev-vdW-DF2": -0.81, "RPBE-D3": -0.87, "HSE06-D3": -1.07, "ωB97M-V": -1.01}], "agreement": {"margin": 0.05, "all methods": {"on_each_member's_sign": {"agree": 3, "disagree": 0}, "on_each_pair's_order": {"agree": 2, "disagree": 0, "too_close_to_tell": 1}}, "rev-vdW-DF2 against r²SCAN+rVV10": {"on_each_member's_sign": {"agree": 3, "disagree": 0}, "on_each_pair's_order": {"agree": 2, "disagree": 0, "too_close_to_tell": 1}, "mean_difference": 0.15, "mean_absolute_difference_as_percent_of_the_mean_size": 15.0, "mean_absolute_difference_in_changes_between_members_as_percent_of_their_mean_size": 0.0}, "RPBE-D3 against r²SCAN+rVV10": {"on_each_member's_sign": {"agree": 3, "disagree": 0}, "on_each_pair's_order": {"agree": 2, "disagree": 0, "too_close_to_tell": 1}, "mean_difference": 0.15, "mean_absolute_difference_as_percent_of_the_mean_size": 15.0, "mean_absolute_difference_in_changes_between_members_as_percent_of_their_mean_size": 57.9}, "HSE06-D3 against r²SCAN+rVV10": {"on_each_member's_sign": {"agree": 3, "disagree": 0}, "on_each_pair's_order": {"agree": 2, "disagree": 0, "too_close_to_tell": 1}, "mean_difference": -0.0733, "mean_absolute_difference_as_percent_of_the_mean_size": 7.3, "mean_absolute_difference_in_changes_between_members_as_percent_of_their_mean_size": 36.8}, "ωB97M-V against r²SCAN+rVV10": {"on_each_member's_sign": {"agree": 3, "disagree": 0}, "on_each_pair's_order": {"agree": 2, "disagree": 0, "too_close_to_tell": 1}, "mean_difference": -0.01, "mean_absolute_difference_as_percent_of_the_mean_size": 2.3, "mean_absolute_difference_in_changes_between_members_as_percent_of_their_mean_size": 36.8}}}]}